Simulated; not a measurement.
{"formula": "Na3Sr3AlAs4", "space_group": "P6_3mc", "property": "band gap", "method": {"name": "HSE06, without phonons or spin–orbit coupling, but for the values that name the coupling", "program": "dft", "known_error": "In our tests on 150 semiconductors to which it gave 1 to 4 eV, HSE06 missed the measured gap by 0.3 eV on average, and was up to about 1 eV too narrow in ionic ones."}, "values": {"band_gap_eV": 1.45, "gap_type": "direct", "valence_top_at": "Γ", "conduction_bottom_at": "Γ", "least_direct_gap_eV": 1.45, "band_gap_with_spin_orbit_eV": 1.42}, "structure": {"cell": {"a": 9.569, "c": 7.526}, "sites": [["Na", "6c", 0.1344, 0.8656, 0], ["Sr", "6c", 0.4764, 0.5236, 0.3325], ["Al", "2b", "1/3", "2/3", 0.7085], ["As", "2b", "1/3", "2/3", 0.047], ["As", "6c", 0.1895, 0.8105, 0.6128]], "relaxed_in": "r²SCAN+rVV10", "starting_structure": "a guess, made by putting other elements into another crystal's structure, and relaxing or resizing it with learned potentials"}, "ground_state": {"method": "r²SCAN+rVV10", "program": "dft", "energy_above_hull_meV_per_atom": 0, "band_gap_eV": 1.15, "magnetic_order": "none"}, "notes_on_the_results": {"notes": ["The gap with spin–orbit coupling is HSE06's, less the 0.03 eV that the coupling takes from the gap in r²SCAN on this structure."]}, "run_times": {"this_property": ["HSE06 single point with band energies (22 atoms, 36 k-points, bands at 2 k-points): 70 s on 32 vCPUs (Intel Xeon).", "r²SCAN single point, 2 runs (22 atoms): 33 s (3×3×3 k-mesh) and 57 s (80 k-points) on 4 vCPUs (Intel Xeon).", "r²SCAN single point with band energies (22 atoms, 3×3×3 k-mesh, bands at 40 k-points): 28 s on 16 vCPUs (Intel Xeon).", "r²SCAN single point with band energies (22 atoms, 3×3×3 k-mesh, bands at 3 k-points): 44 s on 4 vCPUs (Intel Xeon).", "r²SCAN+SOC single point with band energies (22 atoms, 3×3×3 k-mesh, with a search for the band edges over many further k-points): 2.4 min on 16 vCPUs (Intel Xeon).", "Together these used 92 vCPU-minutes.", "Of these, the runs added for a study of the band edges with spin–orbit coupling (methods run: r²SCAN, r²SCAN+SOC) used 55 vCPU-minutes.", "A calculation may also rest on runs that weren't added for it."]}}